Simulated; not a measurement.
{"material": "Fm-3m SrF₂(110) on I-42d MgGeP₂(100)", "family": "junctions of semiconductors and insulators", "design": {"substrate": "MgGeP2", "film": "SrF2", "fit": 1}, "method": "One abrupt interface between two stoichiometric slabs in vacuum, at 0 K, with the film strained to the substrate. Indices are on the axes of each space group's standard setting. Each crystal was relaxed beforehand in r²SCAN+rVV10 in VASP. The learned potential PET-MAD ranked its faces and endings, and with D3 chose the arrangement, and but for magnetic metals and some other magnets set the film's thinning and inner displacements and each slab's far face, which DFT holds as they are. r²SCAN+rVV10 in our DFT code (PAW, 480 eV, dipole correction) relaxed up to 6 Å on each side of the interface, and the same atoms of each slab alone, for up to three pairs of endings. The values are those of the pair with the highest work of separation less the cost of its two cuts, which is the potential's less what the bare slabs gain in DFT. Band edges are those of the unstrained bulk crystals in HSE06, plus any spin–orbit shift from r²SCAN in VASP, lined up by the atoms' potentials in each slab's middle, and followed to the interface along any field there.", "check_against_measurements": {"summary": "The valence offsets were compared with published measurements on 103 pairs, whatever face was measured, and the conduction offsets on 40, many of them derived from measured gaps. They were 0.91 and 0.93 eV off (root mean square). Half of the valence offsets were within 0.38 eV, but 19 missed by over 1 eV, and the worst by 3.9 eV. Sorted afterwards, those with a face that is said to be made neutral by a partly filled plane, or with a warning of a field, did no better than predicting no change, and those with a gap of over 6 eV were about 1.2 eV off. The work and the dipole are unchecked. About a fifth of the library was added after this comparison: most of its magnets, ordered alloys and semimetals, every crystal of over 24 atoms, and those with Pr, Nd or a noble gas.", "properties": {"valence offset": {"bar": "missed, with a mean error in a change of 0.92 eV, against a bar of 0.35 and 1.76 for predicting no change", "least_change_taken_as_resolved": "0.95 eV"}, "conduction offset": {"bar": "missed, with a mean error in a change of 0.70 eV, against a bar of 0.35 and 1.42 for predicting no change", "least_change_taken_as_resolved": "0.95 eV"}}}, "warnings": ["Nothing tests how far the two crystals would react in time, or whether this interface could be grown. Other faces, endings or oxygen contents can give very different values."], "caution": "Some of these results are doubtful; see the notes after them.", "substrate": {"formula": "MgGeP2", "space_group": "I-42d", "lattice_lengths_A": [5.746, 5.746, 10.588], "face": "(100)", "cells_in_the_ending": 1, "outer_planes_before_relaxing": "P₂, Mg₂Ge₂ at 1.6 Å, P₃ at 3.0 Å (the cut goes through a plane of P₃, and leaves it partly filled, with P₂)", "on_the_relaxed_bare_face": "each element's outermost atom lies at a depth of 0.0 Å for P, 1.3 Å for Ge and 1.6 Å for Mg", "hse06_gap_eV": 2.09, "r2scan_rvv10_gap_without_spin_orbit_coupling_eV": 1.67, "spin_orbit_coupling_included": true, "bare_ionisation_energy_eV": 5.96, "bare_electron_affinity_eV": 3.87}, "film": {"formula": "SrF2", "space_group": "Fm-3m", "lattice_lengths_A": [5.774, 5.774, 5.774], "face": "(110)", "cells_in_the_ending": 1, "outer_planes_before_relaxing": "SrF₂, SrF₂ at 2.0 Å", "on_the_relaxed_bare_face": "each element's outermost atom lies at a depth of 0.0 Å for F and 0.1 Å for Sr", "note": "The lattice lengths are the unstrained crystal's, and the bare levels the strained film's.", "hse06_gap_eV": 9.07, "r2scan_rvv10_gap_without_spin_orbit_coupling_eV": 7.5, "spin_orbit_coupling_included": true, "bare_ionisation_energy_eV": 8.57, "bare_electron_affinity_eV": -0.5}, "fit": "5 cells of SrF₂(110) on 2 of MgGeP₂(100), with [001] along [010], in 121.7 Å² and 247 atoms; the film is strained by +3.7% and −0.5% in the plane and −1.4% along its normal", "values": {"valence_offset_eV": -3.97, "conduction_offset_eV": 3.02, "work_of_separation_J_per_m2": 0.31, "shortest_distance_across_A": 1.72, "interface_dipole_eV": -1.35, "alignment": "straddling (type I), with the lower conduction edge in MgGeP₂ and the higher valence edge in MgGeP₂"}, "standard_errors": {}, "definitions": {"valence_offset_eV": "The film's valence edge less the substrate's.", "conduction_offset_eV": "The film's conduction edge less the substrate's.", "work_of_separation_J_per_m2": "The energy to part the interface into two relaxed slabs, with the film still strained.", "shortest_distance_across_A": "The shortest distance between an atom of the substrate and one of the film.", "interface_dipole_eV": "How far joining raises the film's levels against the substrate's, from where a common vacuum level puts them."}, "search": ["the learned potential PET-MAD, with D3's dispersion, relaxed 32 placings of 2 pairs of endings, and has a work of separation of 0.39 J/m² for this one", "MgGeP₂ ends, before relaxing and in one cell of its face, in P₂, Mg₂Ge₂ at 1.6 Å, P₃ at 3.0 Å (the cut goes through a plane of P₃, and leaves it partly filled, with P₂)", "SrF₂ ends, before relaxing and in one cell of its face, in SrF₂, SrF₂ at 2.0 Å"], "other_endings": ["in the same DFT with MgGeP₂ ending in P₂, Mg₂Ge₂ at 1.4 Å, P₃ at 2.8 Å (the cut goes through a plane of P₄, and leaves it partly filled, with P₂), which ranks 0.08 J/m² behind: valence offset −2.58 eV, conduction offset +4.40 eV, dipole +0.24 eV and work of separation 0.16 J/m², with a bare ionisation energy of 5.75 eV for MgGeP₂ and Sr–P nearest across (its joined cell's furthest atom, of P, moved 1.12 Å)"], "bonding": "shortest distance across 1.72 Å (F–P, the film's atom first); contacts within 1.17 times their covalent radii and 0.7 Å of both atoms' shortest: F–P 0.8 per nm² at 1.72 Å, Sr–P 1.6 per nm² at 3.14–3.30 Å, Sr–Ge 1.6 per nm² at 3.37–3.43 Å, Sr–Mg 1.6 per nm² at 3.71–3.73 Å", "structure": {"cell_A": [[5.746, 0.0, 0.0], [0.0, 21.176, 0.0], [0.0, 0.0, 51.84]], "symbols": "P P Mg Mg Ge Ge P P P P Mg Mg Ge Ge P P P P Mg Mg Ge Ge P P P P Mg Mg Ge Ge P P P P Mg Mg Ge Ge P P P P Mg Mg Ge Ge P P P P Mg Mg Ge Ge P P P P Mg Mg Ge Ge P P P P Mg Mg Ge Ge P P P P Mg Mg Ge Ge P P P P Mg Mg Ge Ge P P P P Mg Mg Ge Ge P P P P Mg Mg Ge Ge P P P P Mg Mg Ge Ge P P Sr F F Sr F F Sr F F Sr F F Sr F F Sr F F Sr F F Sr F F Sr F F Sr F F Sr F F Sr F F Sr F F Sr F F Sr F F Sr F F Sr F F Sr F F Sr F F Sr F F Sr F F Sr F F Sr F F Sr F F Sr F F Sr F F Sr F F Sr F F Sr F F Sr F F Sr F F Sr F F Sr F F Sr F F Sr F F Sr F F Sr F F Sr F F Sr F F Sr F F Sr F F Sr F F Sr F F Sr F F Sr F F", "substrate_atoms": 112, "positions_from_the_learned_potential_A": [[0.77, 8.49, 6.79], [5.0, 6.99, 6.99], [0.28, 20.74, 8.55], [2.77, 7.8, 8.2], [5.51, 5.59, 8.67], [2.41, 3.18, 8.48], [4.33, 3.84, 9.59], [1.69, 1.32, 9.74], [1.37, 6.55, 9.99], [4.22, 9.19, 9.99], [2.97, 5.18, 11.35], [0.04, 2.58, 11.27], [2.89, 21.17, 11.3], [0.01, 7.94, 11.3], [1.44, 9.26, 12.57], [4.48, 6.62, 12.74], [4.14, 1.32, 12.74], [1.44, 3.97, 12.91], [5.75, 0.0, 14.18], [2.87, 7.94, 14.18], [5.75, 5.29, 14.18], [2.87, 2.65, 14.18], [4.31, 3.97, 15.44], [1.61, 1.32, 15.61], [1.26, 6.62, 15.61], [4.31, 9.26, 15.79], [2.87, 5.29, 17.05], [5.75, 2.65, 17.05], [2.87, 0.0, 17.05], [5.75, 7.94, 17.05], [1.44, 9.26, 18.31], [4.48, 6.62, 18.49], [4.14, 1.32, 18.49], [1.44, 3.97, 18.66], [5.75, 0.0, 19.92], [2.87, 7.94, 19.92], [5.75, 5.29, 19.92], [2.87, 2.65, 19.92], [4.31, 3.97, 21.19], [1.61, 1.32, 21.36], [1.26, 6.62, 21.36], [4.32, 9.31, 21.55], [2.75, 5.2, 22.72], [5.74, 2.6, 22.85], [2.82, 0.05, 22.89], [0.02, 7.96, 22.79], [1.51, 9.25, 24.13], [4.4, 6.53, 23.99], [4.06, 1.38, 24.4], [1.42, 3.96, 24.44], [5.13, 20.52, 25.34], [2.91, 7.65, 25.65], [5.32, 4.99, 25.47], [3.1, 3.09, 25.85], [0.53, 6.79, 26.79], [4.92, 8.37, 27.23], [0.77, 19.08, 6.79], [5.0, 17.57, 6.99], [0.28, 10.15, 8.55], [2.77, 18.38, 8.2], [5.51, 16.18, 8.67], [2.41, 13.77, 8.48], [4.33, 14.43, 9.59], [1.69, 11.91, 9.74], [1.37, 17.14, 9.99], [4.22, 19.77, 9.99], [2.97, 15.77, 11.35], [0.04, 13.17, 11.27], [2.89, 10.59, 11.3], [0.01, 18.52, 11.3], [1.44, 19.85, 12.57], [4.48, 17.21, 12.74], [4.14, 11.91, 12.74], [1.44, 14.56, 12.91], [5.75, 10.59, 14.18], [2.87, 18.53, 14.18], [5.75, 15.88, 14.18], [2.87, 13.23, 14.18], [4.31, 14.56, 15.44], [1.61, 11.91, 15.61], [1.26, 17.21, 15.61], [4.31, 19.85, 15.79], [2.87, 15.88, 17.05], [5.75, 13.23, 17.05], [2.87, 10.59, 17.05], [5.75, 18.53, 17.05], [1.44, 19.85, 18.31], [4.48, 17.21, 18.49], [4.14, 11.91, 18.49], [1.44, 14.56, 18.66], [5.75, 10.59, 19.92], [2.87, 18.53, 19.92], [5.75, 15.88, 19.92], [2.87, 13.23, 19.92], [4.31, 14.56, 21.19], [1.61, 11.91, 21.36], [1.26, 17.21, 21.36], [4.25, 19.92, 21.56], [2.77, 15.81, 22.72], [0.09, 13.26, 22.87], [2.91, 10.65, 22.85], [5.72, 18.55, 22.72], [1.43, 19.71, 24.14], [4.41, 17.16, 24.15], [4.18, 11.98, 24.34], [1.5, 14.69, 24.54], [5.45, 10.2, 25.61], [1.84, 17.42, 25.41], [5.2, 15.36, 25.57], [3.21, 13.59, 25.86], [5.7, 17.03, 27.14], [4.18, 18.27, 26.1], [2.49, 0.15, 44.93], [3.81, 2.27, 45.05], [1.17, 2.27, 45.05], [5.36, 2.27, 43.14], [1.02, 0.16, 43.06], [3.95, 0.15, 43.06], [2.49, 0.16, 41.05], [3.91, 2.27, 41.08], [1.07, 2.27, 41.08], [5.36, 2.27, 39.05], [1.03, 0.16, 39.05], [3.95, 0.16, 39.05], [2.49, 0.16, 37.04], [3.9, 2.28, 37.04], [1.07, 2.27, 37.04], [5.36, 2.27, 35.03], [1.03, 0.16, 35.02], [3.95, 0.16, 35.03], [2.51, 0.13, 33.06], [3.91, 2.27, 33.01], [1.09, 2.3, 33.0], [5.41, 2.22, 30.97], [1.07, 0.15, 31.06], [4.0, 0.13, 31.07], [2.55, 0.11, 29.18], [3.92, 2.15, 29.05], [1.18, 2.16, 29.03], [2.49, 4.39, 44.93], [3.81, 6.5, 45.05], [1.17, 6.51, 45.05], [5.36, 6.51, 43.14], [1.02, 4.39, 43.06], [3.95, 4.39, 43.06], [2.49, 4.39, 41.05], [3.91, 6.51, 41.08], [1.07, 6.51, 41.08], [5.36, 6.51, 39.05], [1.03, 4.39, 39.05], [3.95, 4.39, 39.05], [2.49, 4.39, 37.04], [3.9, 6.51, 37.04], [1.07, 6.51, 37.04], [5.36, 6.51, 35.03], [1.03, 4.39, 35.02], [3.95, 4.39, 35.03], [2.47, 4.39, 33.02], [3.87, 6.51, 32.98], [1.01, 6.5, 32.96], [5.23, 6.5, 30.97], [1.03, 4.46, 30.9], [3.98, 4.3, 31.02], [2.56, 4.13, 29.08], [3.3, 6.45, 29.35], [0.73, 6.0, 28.29], [2.49, 8.62, 44.93], [3.81, 10.74, 45.05], [1.17, 10.74, 45.05], [5.36, 10.74, 43.14], [1.02, 8.63, 43.06], [3.95, 8.62, 43.06], [2.49, 8.63, 41.05], [3.91, 10.74, 41.08], [1.07, 10.74, 41.08], [5.36, 10.74, 39.05], [1.03, 8.63, 39.05], [3.95, 8.63, 39.05], [2.49, 8.63, 37.04], [3.9, 10.75, 37.04], [1.07, 10.74, 37.04], [5.36, 10.74, 35.03], [1.03, 8.63, 35.02], [3.95, 8.63, 35.03], [2.46, 8.64, 33.02], [3.9, 10.75, 33.0], [1.07, 10.71, 32.97], [5.37, 10.81, 30.93], [1.0, 8.52, 30.91], [3.96, 8.69, 31.04], [2.54, 8.88, 29.13], [3.86, 10.87, 29.0], [1.15, 10.86, 28.99], [2.49, 12.86, 44.93], [3.81, 14.98, 45.05], [1.17, 14.98, 45.05], [5.36, 14.98, 43.14], [1.02, 12.86, 43.06], [3.95, 12.86, 43.06], [2.49, 12.86, 41.05], [3.91, 14.98, 41.08], [1.07, 14.98, 41.08], [5.36, 14.98, 39.05], [1.03, 12.86, 39.05], [3.95, 12.86, 39.05], [2.49, 12.86, 37.04], [3.9, 14.98, 37.04], [1.07, 14.98, 37.04], [5.36, 14.98, 35.03], [1.03, 12.86, 35.02], [3.95, 12.86, 35.03], [2.5, 12.89, 33.03], [3.92, 14.99, 33.0], [1.09, 14.99, 33.01], [5.4, 15.02, 30.93], [1.05, 12.88, 31.04], [3.98, 12.88, 31.05], [2.52, 12.96, 29.11], [3.85, 15.0, 29.08], [1.19, 14.98, 29.01], [2.49, 17.09, 44.93], [3.81, 19.21, 45.05], [1.17, 19.21, 45.05], [5.36, 19.21, 43.14], [1.02, 17.1, 43.06], [3.95, 17.09, 43.06], [2.49, 17.1, 41.05], [3.91, 19.21, 41.08], [1.07, 19.21, 41.08], [5.36, 19.21, 39.05], [1.03, 17.1, 39.05], [3.95, 17.1, 39.05], [2.49, 17.1, 37.04], [3.9, 19.22, 37.04], [1.07, 19.21, 37.04], [5.36, 19.21, 35.03], [1.03, 17.1, 35.02], [3.95, 17.1, 35.03], [2.51, 17.1, 33.03], [3.93, 19.22, 33.01], [1.09, 19.21, 33.01], [5.41, 19.19, 30.93], [1.09, 17.12, 30.99], [3.99, 17.14, 31.02], [2.56, 17.11, 29.08], [3.91, 19.28, 28.96], [1.2, 19.3, 29.01]], "relaxed_positions_A": [[0.77, 8.49, 6.79], [5.0, 6.99, 6.99], [0.28, 20.74, 8.55], [2.77, 7.8, 8.2], [5.51, 5.59, 8.67], [2.41, 3.18, 8.48], [4.33, 3.84, 9.59], [1.69, 1.32, 9.74], [1.37, 6.55, 9.99], [4.22, 9.19, 9.99], [2.97, 5.18, 11.35], [0.04, 2.58, 11.27], [2.89, 21.17, 11.3], [0.01, 7.94, 11.3], [1.44, 9.26, 12.57], [4.48, 6.62, 12.74], [4.14, 1.32, 12.74], [1.44, 3.97, 12.91], [5.75, 0.0, 14.18], [2.87, 7.94, 14.18], [5.75, 5.29, 14.18], [2.87, 2.65, 14.18], [4.31, 3.97, 15.44], [1.61, 1.32, 15.61], [1.26, 6.62, 15.61], [4.31, 9.26, 15.79], [2.87, 5.29, 17.05], [5.75, 2.65, 17.05], [2.87, 0.0, 17.05], [5.75, 7.94, 17.05], [1.44, 9.26, 18.31], [4.48, 6.62, 18.49], [4.14, 1.32, 18.49], [1.44, 3.97, 18.66], [5.75, 0.0, 19.92], [2.87, 7.94, 19.92], [5.75, 5.29, 19.92], [2.87, 2.65, 19.92], [4.31, 3.97, 21.19], [1.61, 1.32, 21.36], [1.26, 6.62, 21.36], [4.33, 9.29, 21.54], [2.74, 5.18, 22.73], [5.74, 2.59, 22.85], [2.84, 0.05, 22.89], [0.01, 7.94, 22.81], [1.52, 9.24, 24.13], [4.42, 6.48, 24.01], [4.08, 1.35, 24.41], [1.43, 3.93, 24.43], [5.14, 20.49, 25.36], [2.91, 7.63, 25.65], [5.33, 4.96, 25.51], [3.07, 3.04, 25.87], [0.54, 6.79, 26.78], [4.94, 8.38, 27.17], [0.77, 19.08, 6.79], [5.0, 17.57, 6.99], [0.28, 10.15, 8.55], [2.77, 18.38, 8.2], [5.51, 16.18, 8.67], [2.41, 13.77, 8.48], [4.33, 14.43, 9.59], [1.69, 11.91, 9.74], [1.37, 17.14, 9.99], [4.22, 19.77, 9.99], [2.97, 15.77, 11.35], [0.04, 13.17, 11.27], [2.89, 10.59, 11.3], [0.01, 18.52, 11.3], [1.44, 19.85, 12.57], [4.48, 17.21, 12.74], [4.14, 11.91, 12.74], [1.44, 14.56, 12.91], [5.75, 10.59, 14.18], [2.87, 18.53, 14.18], [5.75, 15.88, 14.18], [2.87, 13.23, 14.18], [4.31, 14.56, 15.44], [1.61, 11.91, 15.61], [1.26, 17.21, 15.61], [4.31, 19.85, 15.79], [2.87, 15.88, 17.05], [5.75, 13.23, 17.05], [2.87, 10.59, 17.05], [5.75, 18.53, 17.05], [1.44, 19.85, 18.31], [4.48, 17.21, 18.49], [4.14, 11.91, 18.49], [1.44, 14.56, 18.66], [5.75, 10.59, 19.92], [2.87, 18.53, 19.92], [5.75, 15.88, 19.92], [2.87, 13.23, 19.92], [4.31, 14.56, 21.19], [1.61, 11.91, 21.36], [1.26, 17.21, 21.36], [4.25, 19.91, 21.55], [2.77, 15.82, 22.73], [0.09, 13.27, 22.87], [2.93, 10.63, 22.84], [5.73, 18.56, 22.72], [1.45, 19.7, 24.13], [4.43, 17.17, 24.13], [4.19, 11.96, 24.32], [1.48, 14.72, 24.56], [5.51, 10.24, 25.63], [1.74, 17.4, 25.45], [5.18, 15.34, 25.6], [3.18, 13.55, 25.86], [5.61, 17.03, 27.19], [4.12, 18.24, 26.07], [2.5, 0.17, 44.91], [3.82, 2.29, 45.03], [1.18, 2.29, 45.03], [5.37, 2.29, 43.11], [1.03, 0.17, 43.03], [3.96, 0.17, 43.03], [2.5, 0.17, 41.02], [3.92, 2.29, 41.05], [1.08, 2.29, 41.06], [5.37, 2.29, 39.03], [1.04, 0.17, 39.03], [3.96, 0.17, 39.03], [2.5, 0.17, 37.01], [3.91, 2.29, 37.01], [1.08, 2.29, 37.01], [5.37, 2.29, 35.0], [1.04, 0.17, 35.0], [3.96, 0.17, 35.0], [2.52, 0.14, 33.03], [3.91, 2.29, 33.0], [1.1, 2.31, 32.99], [5.41, 2.23, 30.97], [1.08, 0.16, 31.04], [4.0, 0.14, 31.05], [2.55, 0.13, 29.14], [3.92, 2.18, 29.07], [1.18, 2.19, 29.04], [2.5, 4.4, 44.91], [3.82, 6.52, 45.03], [1.18, 6.52, 45.03], [5.37, 6.52, 43.11], [1.03, 4.41, 43.03], [3.96, 4.4, 43.03], [2.5, 4.41, 41.02], [3.92, 6.52, 41.05], [1.08, 6.52, 41.06], [5.37, 6.52, 39.03], [1.04, 4.41, 39.03], [3.96, 4.41, 39.03], [2.5, 4.41, 37.01], [3.91, 6.53, 37.01], [1.08, 6.52, 37.01], [5.37, 6.52, 35.0], [1.04, 4.41, 35.0], [3.96, 4.41, 35.0], [2.48, 4.4, 32.99], [3.88, 6.52, 32.97], [1.02, 6.52, 32.95], [5.24, 6.52, 30.95], [1.04, 4.47, 30.9], [3.99, 4.33, 31.01], [2.57, 4.16, 29.07], [3.28, 6.49, 29.37], [0.69, 6.02, 28.31], [2.5, 8.64, 44.91], [3.82, 10.76, 45.03], [1.18, 10.76, 45.03], [5.37, 10.76, 43.11], [1.03, 8.64, 43.03], [3.96, 8.64, 43.03], [2.5, 8.64, 41.02], [3.92, 10.76, 41.05], [1.08, 10.76, 41.06], [5.37, 10.76, 39.03], [1.04, 8.64, 39.03], [3.96, 8.64, 39.03], [2.5, 8.64, 37.01], [3.91, 10.76, 37.01], [1.08, 10.76, 37.01], [5.37, 10.76, 35.0], [1.04, 8.64, 35.0], [3.96, 8.64, 35.0], [2.47, 8.65, 33.0], [3.91, 10.76, 32.99], [1.08, 10.73, 32.96], [5.38, 10.82, 30.92], [1.0, 8.56, 30.91], [3.96, 8.71, 31.02], [2.53, 8.89, 29.11], [3.85, 10.88, 29.02], [1.15, 10.88, 28.97], [2.5, 12.87, 44.91], [3.82, 14.99, 45.03], [1.18, 14.99, 45.03], [5.37, 14.99, 43.11], [1.03, 12.88, 43.03], [3.96, 12.87, 43.03], [2.5, 12.88, 41.02], [3.92, 14.99, 41.05], [1.08, 14.99, 41.06], [5.37, 15.0, 39.03], [1.04, 12.88, 39.03], [3.96, 12.88, 39.03], [2.5, 12.88, 37.01], [3.91, 15.0, 37.01], [1.08, 14.99, 37.01], [5.37, 15.0, 35.0], [1.04, 12.88, 35.0], [3.96, 12.88, 35.0], [2.51, 12.9, 33.01], [3.93, 15.01, 32.99], [1.1, 15.01, 33.0], [5.41, 15.03, 30.92], [1.05, 12.9, 31.03], [3.99, 12.89, 31.04], [2.52, 12.97, 29.11], [3.84, 15.0, 29.1], [1.19, 15.0, 28.99], [2.5, 17.11, 44.91], [3.82, 19.23, 45.03], [1.18, 19.23, 45.03], [5.37, 19.23, 43.11], [1.03, 17.11, 43.03], [3.96, 17.11, 43.03], [2.5, 17.11, 41.02], [3.92, 19.23, 41.05], [1.08, 19.23, 41.06], [5.37, 19.23, 39.03], [1.04, 17.11, 39.03], [3.96, 17.11, 39.03], [2.5, 17.11, 37.01], [3.91, 19.23, 37.01], [1.08, 19.23, 37.01], [5.37, 19.23, 35.0], [1.04, 17.11, 35.0], [3.96, 17.11, 35.0], [2.52, 17.11, 33.01], [3.93, 19.23, 32.99], [1.1, 19.23, 33.0], [5.42, 19.21, 30.91], [1.1, 17.13, 30.99], [4.0, 17.15, 31.02], [2.58, 17.13, 29.07], [3.92, 19.3, 28.96], [1.22, 19.3, 29.0]], "largest_force_eV_per_A": 0.052}, "notes_on_the_results": {"known_limit": "Our DFT code often warns that a k-mesh, which is shifted off Γ, lacks the crystal's symmetry. For 107 bulk crystals with that warning, the HSE06 gaps were within 0.1 eV of VASP's. Its effect on the slabs is untested. ", "warnings": ["Alone, the slab of MgGeP₂ has states deep in its gap, as a face that isn't fully reconstructed does. Its bare levels, the dipole and the work may therefore be far from a real surface's, and so may the line-up where the crystals hardly bond.", "The joined cell has rearranged, moving an atom of P in MgGeP₂ by 2.0 Å, and another search could end elsewhere.", "Alone, the slab of MgGeP₂ has rearranged, moving an atom of P by 2.0 Å, much as in the joined cell. Its bare levels are that slab's, and the work is measured against it."]}, "run_times": ["structure search with the learned potential PET-MAD and D3 (247 atoms): 684 s on 16 vCPUs (Intel Xeon).", "r²SCAN+rVV10 potentials and edges of a bulk crystal in our DFT code, 2 runs (3 to 8 atoms): 5 to 8 s each on 16 vCPUs (AMD EPYC, Intel Xeon).", "HSE06 band edges of a bulk crystal in our DFT code, 2 runs (3 to 8 atoms): 9 to 10 s each on 16 vCPUs (AMD EPYC, Intel Xeon).", "r²SCAN+rVV10 relaxation of a slab in our DFT code, 2 runs (247 atoms): 613 to 961 s each on 60 vCPUs (AMD EPYC, Intel Xeon).", "r²SCAN+rVV10 single point of a slab in our DFT code, 2 runs (247 atoms): 268 to 286 s each on 60 vCPUs (Intel Xeon).", "r²SCAN+rVV10 relaxation of a slab in our DFT code, 3 runs (112 to 135 atoms): 156 to 315 s each on 16 vCPUs (AMD EPYC).", "r²SCAN+rVV10 single point of a slab in our DFT code, 3 runs (112 to 135 atoms): 107 to 233 s each on 16 vCPUs (AMD EPYC, Intel Xeon)."]}